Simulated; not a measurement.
{"material": "P6₃/mmc Hf(10-10) on P4₂/mmc PtS(110)", "family": "metals on semiconductors and insulators", "design": {"substrate": "PtS", "film": "Hf", "fit": 1}, "method": "One abrupt interface between two stoichiometric slabs in vacuum, at 0 K, with the film strained to the substrate. Each crystal was relaxed beforehand in r²SCAN+rVV10 in VASP. The learned potential PET-MAD ranked its faces and endings, and with D3 chose the arrangement, and but for a ferromagnet set the film's thinning and inner displacements and each slab's far face, which DFT holds as they are. r²SCAN+rVV10 in our DFT code (PAW, 480 eV, dipole correction) relaxed up to 6 Å on each side of the interface, and the same atoms of each slab alone, for up to three pairs of endings. The values are those of the pair with the highest work of separation less what its two cuts cost in the potential. Band edges are those of the unstrained bulk crystals in HSE06, plus any spin–orbit shift from r²SCAN in VASP, lined up by the atoms' potentials in each slab's middle, and followed to the interface along any field there.", "check_against_measurements": {"summary": "The barriers were compared with published measurements on 249 pairs, whatever face was measured and with a pair's two barriers related by its measured gap, and were 0.45 eV off for electrons and 0.53 for holes (root mean square), with the largest misses on wide gaps. Their differences between two substrates under one metal beat predicting none, though for electrons only narrowly without the gaps of over 5 eV, but those between two metals on one substrate didn't: they were 0.44 eV off against 0.38, though 70% of those measured at 0.2 eV or more had the right sign. The works were compared with those of 62 pairs, mostly from liquid drops on ceramics or glass and then raised by 28% (the median by which the solid metals' calculated surface energies exceed their liquids' measured surface tensions), and were 0.76 J/m² too high on average, most of all on nitrides, SiC and diamond, and their differences were worse than predicting none (1.04 against 0.54 J/m²). The dipole is unchecked. Where two metals' barriers were calculated to differ by 0.65 eV or more, the measured difference was typically a third of that, so a ranking of metals is the calculation's, and may not hold in real contacts. The 25 electron barriers that were calculated at 0.6 eV or less, with 1.5 eV or more for holes, were 0.5 eV too low on average. About a fifth of the library was added after this comparison: most of its magnets, ordered alloys and semimetals, every crystal of over 24 atoms, and those with Pr, Nd or a noble gas. Eleven electron barriers with those metals, seven of them Cr's, were then 0.77 eV off, or 0.43 without Cr on BN, which was 2.2 eV too low. Three more were stopped unfinished.", "properties": {"electron barrier": {"bar": "missed, with an error in a change of substrate of 0.63 eV, against a bar of 0.40 and 1.31 for predicting no change", "least_change_taken_as_resolved": "0.65 eV"}, "hole barrier": {"bar": "missed, with an error in a change of substrate of 0.80 eV, against a bar of 0.40 and 1.71 for predicting no change", "least_change_taken_as_resolved": "0.8 eV"}}, "failed": {"a barrier's change between two metals on one substrate": "an error of 0.44 eV, against a bar of 0.40 and 0.38 for predicting no change", "work of separation": "an error in a change of 1.04 J/m², against a bar of 0.45 and 0.54 for predicting no change"}}, "warnings": ["Nothing tests whether the two crystals would react, or whether this interface could be grown. Other faces, endings or oxygen contents can give very different values."], "caution": "Some of these results are doubtful; see the notes after them.", "substrate": {"formula": "PtS", "space_group": "P4_2/mmc", "lattice_lengths_A": [3.476, 3.476, 6.121], "face": "(110)", "cells_in_the_ending": 1, "outer_planes_before_relaxing": "Pt, S₂ at 1.2 Å, Pt₂ at 2.5 Å", "hse06_gap_eV": 1.57, "spin_orbit_coupling_included": true, "bare_ionisation_energy_eV": 6.25, "bare_electron_affinity_eV": 4.68}, "film": {"formula": "Hf", "space_group": "P6_3/mmc", "lattice_lengths_A": [3.183, 3.183, 5.022], "face": "(10-10)", "cells_in_the_ending": 1, "outer_planes_before_relaxing": "Hf, Hf at 0.9 Å, Hf at 2.8 Å", "bare_work_function_eV": 3.78}, "fit": "2 cells of Hf(10-10) on 1 of PtS(110), with [0001] along [1-10], in 30.1 Å² and 56 atoms; the film is strained by −2.1% and −3.8% in the plane and +2.6% along its normal", "values": {"electron_barrier_eV": 0.44, "hole_barrier_eV": 1.13, "work_of_separation_J_per_m2": 4.3, "shortest_distance_across_A": 2.54, "interface_dipole_eV": -1.34}, "standard_errors": {"electron_barrier_eV": 0.2, "hole_barrier_eV": 0.2}, "definitions": {"electron_barrier_eV": "The substrate's conduction edge less the Fermi level.", "hole_barrier_eV": "The Fermi level less the substrate's valence edge.", "work_of_separation_J_per_m2": "The energy to part the interface into two relaxed slabs, with the film still strained.", "shortest_distance_across_A": "The shortest distance between an atom of the substrate and one of the film.", "interface_dipole_eV": "How far joining raises the film's levels against the substrate's, from where a common vacuum level puts them.", "standard_errors": "Rough allowances for tied endings, a field in a slab or charge in r²SCAN's bands. They aren't statistical, and leave out the method's own error."}, "search": ["the learned potential PET-MAD, with D3's dispersion, relaxed 32 placings, and has a work of separation of 4.44 J/m² for this one", "PtS ends, before relaxing and in one cell of its face, in Pt, S₂ at 1.2 Å, Pt₂ at 2.5 Å", "Hf ends, before relaxing and in one cell of its face, in Hf, Hf at 0.9 Å, Hf at 2.8 Å"], "other_endings": [], "bonding": "shortest distance across 2.54 Å (Hf–S, the film's atom first); contacts within 1.17 times their covalent radii and 0.7 Å of both atoms' shortest: Hf–S 13.3 per nm² at 2.54–2.72 Å, Hf–Pt 13.3 per nm² at 2.55–2.82 Å", "structure": {"cell_A": [[4.916, 0.0, 0.0], [0.0, 6.121, 0.0], [0.0, 0.0, 48.0]], "symbols": "Pt S S Pt Pt S S Pt Pt S S Pt Pt S S Pt Pt S S Pt Pt S S Pt Pt S S Pt Pt S S Pt Pt S S Pt Hf Hf Hf Hf Hf Hf Hf Hf Hf Hf Hf Hf Hf Hf Hf Hf Hf Hf Hf Hf", "substrate_atoms": 36, "positions_from_the_learned_potential_A": [[3.3, 5.68, 6.88], [4.71, 1.29, 6.95], [0.18, 4.38, 6.95], [1.14, 6.05, 8.31], [3.75, 2.95, 8.21], [2.42, 1.51, 9.48], [2.51, 4.54, 9.5], [3.71, 6.11, 10.69], [1.25, 3.05, 10.73], [0.0, 1.53, 11.93], [0.0, 4.59, 11.93], [1.23, 0.0, 13.16], [3.69, 3.06, 13.16], [2.46, 1.53, 14.39], [2.46, 4.59, 14.39], [3.69, 0.0, 15.62], [1.23, 3.06, 15.62], [0.0, 1.53, 16.85], [0.0, 4.59, 16.85], [1.23, 0.0, 18.08], [3.69, 3.06, 18.08], [2.46, 1.53, 19.31], [2.46, 4.59, 19.31], [3.69, 0.0, 20.54], [1.23, 3.06, 20.54], [0.0, 1.53, 21.77], [0.0, 4.59, 21.77], [1.23, 6.11, 22.98], [3.71, 3.05, 23.02], [2.55, 1.46, 24.21], [2.36, 4.52, 24.21], [3.65, 5.98, 25.46], [1.2, 2.9, 25.41], [0.31, 1.12, 26.61], [4.6, 4.22, 26.59], [2.64, 3.24, 27.8], [2.6, 4.31, 41.12], [0.14, 2.78, 40.1], [2.6, 2.78, 38.38], [0.14, 1.25, 37.27], [2.6, 4.31, 35.53], [0.14, 2.78, 34.46], [2.59, 2.76, 32.7], [0.15, 1.21, 31.48], [2.58, 4.42, 30.07], [0.16, 2.68, 28.68], [2.6, 1.24, 41.12], [0.14, 5.84, 40.1], [2.6, 5.84, 38.38], [0.14, 4.31, 37.27], [2.6, 1.25, 35.53], [0.14, 5.84, 34.46], [2.59, 5.84, 32.74], [0.13, 4.29, 31.58], [2.61, 1.3, 29.89], [0.15, 5.75, 28.65]], "relaxed_positions_A": [[3.3, 5.68, 6.88], [4.71, 1.29, 6.95], [0.18, 4.38, 6.95], [1.14, 6.05, 8.31], [3.75, 2.95, 8.21], [2.42, 1.51, 9.48], [2.51, 4.54, 9.5], [3.71, 6.11, 10.69], [1.25, 3.05, 10.73], [0.0, 1.53, 11.93], [0.0, 4.59, 11.93], [1.23, 0.0, 13.16], [3.69, 3.06, 13.16], [2.46, 1.53, 14.39], [2.46, 4.59, 14.39], [3.69, 0.0, 15.62], [1.23, 3.06, 15.62], [0.0, 1.53, 16.85], [0.0, 4.59, 16.85], [1.23, 0.0, 18.08], [3.69, 3.06, 18.08], [2.46, 1.53, 19.31], [2.46, 4.59, 19.31], [3.69, 0.0, 20.54], [1.23, 3.06, 20.54], [0.0, 1.53, 21.77], [0.0, 4.59, 21.77], [1.23, 6.11, 22.99], [3.68, 3.04, 23.0], [2.55, 1.46, 24.22], [2.36, 4.53, 24.22], [3.71, 5.98, 25.44], [1.18, 2.9, 25.43], [0.36, 1.08, 26.61], [4.57, 4.2, 26.6], [2.64, 3.15, 27.81], [2.61, 4.28, 41.14], [0.16, 2.75, 40.12], [2.61, 2.75, 38.39], [0.15, 1.22, 37.28], [2.61, 4.28, 35.54], [0.15, 2.75, 34.48], [2.61, 2.75, 32.72], [0.16, 1.19, 31.48], [2.61, 4.39, 30.05], [0.17, 2.69, 28.74], [2.61, 1.22, 41.14], [0.16, 5.81, 40.12], [2.61, 5.81, 38.39], [0.15, 4.28, 37.28], [2.61, 1.22, 35.54], [0.15, 5.81, 34.48], [2.6, 5.83, 32.76], [0.15, 4.27, 31.61], [2.62, 1.28, 29.93], [0.23, 5.8, 28.73]], "largest_force_eV_per_A": 0.037}, "notes_on_the_results": {"known_limit": "An outer plane is only partly filled on PtS(110) (which keeps Pt of a plane of Pt₂). Such a face's bare levels may be far from a real surface's, and so may the line-up where the crystals hardly bond. The crystals have begun to react or mix, which the values include, where atoms have lost at least half of their shortest bonds to their own crystal and are bonded to the other: 1 Pt of PtS (from S to Hf). Against measurements of liquid metals on crystals with a gap, this method's works of separation did worse than predicting no change. They are those of ideal, clean faces, and can be many times the measured ones, above all on diamond, SiC and nitrides.", "warnings": ["The Fermi level has reached r²SCAN's own conduction band, whose carriers hold it back, so the barriers are less sure. The edges are read just behind the relaxed atoms."]}, "run_times": ["structure search with the learned potential PET-MAD and D3 (56 atoms): 141 s on 16 vCPUs (AMD EPYC).", "r²SCAN+rVV10 potentials and edges of a bulk crystal in our DFT code (4 atoms): 8 s on 16 vCPUs (Intel Xeon).", "HSE06 band edges of a bulk crystal in our DFT code (4 atoms): 8 s on 16 vCPUs (Intel Xeon).", "r²SCAN+rVV10 relaxation of a slab in our DFT code, 3 runs (20 to 56 atoms): 49 to 141 s each on 16 vCPUs (AMD EPYC, Intel Xeon).", "r²SCAN+rVV10 single point of a slab in our DFT code, 3 runs (20 to 56 atoms): 38 to 156 s each on 16 vCPUs (AMD EPYC)."]}